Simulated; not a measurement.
{"title": "Diffusion of F through ScAl, as an interstitial", "series": ["F in intermetallic compounds, between the sites", "Light impurities in ScAl, between the sites"], "method": "Plane-wave PAW DFT in VASP 6.6.1, in a neutral periodic cell of the ideal crystal, of fixed size, with no spin–orbit coupling. The supercells have no spin, though PBEsol tested the guest's main structures for a moment. The learned potentials PET-OMat-S 1.0 and PET-MAD-S 1.6 proposed structures and shaped the optimiser's steps, and give none of the values. r²SCAN relaxed them with quicker settings: a coarse 2×2×2 k-mesh, a smearing of 0.2 eV, a cutoff of 400 eV, and softer PAW datasets, some with fewer semicore shells. Those also gave the guest's force constants, by central differences with the host held still. Its final energies are single points at 500 eV, with the recommended or harder datasets, on a 4×4×4 mesh in the coarse mesh's density (Harris's energy), extrapolated from a smearing of 0.1 eV to none. For those each structure was given any symmetry that it had within 0.1 Å, and stretched to those datasets' lattice, which was relaxed at 800 eV. r²SCAN+rVV10, PBEsol and RPBE gave single points at those structures on the coarse mesh, stretched to each one's own lattice (for r²SCAN+rVV10 only to first order, by the pressure), and take r²SCAN's correction for the mesh and its force constants. Each relaxed its own gases and elements.", "search": "Between them the potentials found 5 forms and tried 24 paths. r²SCAN's runs on those that could matter numbered 2 for single points, 1 for relaxations and 1 for searches for saddles. Each new saddle that converged was followed down to its ends. Twenty random cases were searched again, harder and from another seed but with the same potentials. They gave no path that was over 0.02 eV (1%) lower. The guest may push out a host atom that stays near, but the crystal has no other defect. In a real film, grain boundaries are often much faster than the lattice.", "definitions": "A migration barrier is the highest saddle of the lowest path found on which the guest can travel without end in those directions, over its lowest form. Directions are on the conventional cell's three axes. The diffusivity is a lone interstitial's, from harmonic transition-state theory for each hop found, summed over the crystal's network of them. It counts only the guest's own vibrations, and leaves out the host's, tunnelling, recrossing, expansion, melting and changes of phase. The theory fails where a barrier is under a few kT, and an error of 0.1 eV is 0.75 decades at 400 °C. The activation energy and D₀ are those of the tangent to ln D against 1/kT. The permeability is the interstitials' steady flux times a film's thickness, with 1 bar of each named gas on one side and no guest on the other. It assumes a dilute solution, surfaces in equilibrium with the gases, and that no compound of the guest forms, so under a reactive gas it's only a coefficient, to be scaled down to the guest's real activity. A relaxation volume is the defect's swelling of the crystal at a fixed shape: the rise in the cell's pressure times its volume, over the bulk modulus for an even scaling of the perfect crystal. A free crystal's can differ much where the crystal is anisotropic or its atoms shift under pressure, and a small one even in sign. The strain energy is roughly what the even swelling would release, and hasn't been taken off.", "known_errors": "We found no sound measurement for this sort of guest and host, so these values are unchecked. In tests, a still finer mesh moved barriers by up to 0.04 eV (3%) in eight cases, harder datasets at 600 eV by up to 0.01 eV (1%) in six, and a self-consistent density by as much in five. The fine mesh's own correction can be 0.2 eV (about 10%), so the path that the coarse one chose may not be quite the lowest. The cell's size wasn't tested. Relaxation volumes come from the coarse mesh, and were up to 12% off for five interstitials, and probably about 20% for copper's vacancy, though one doubtful test gave 50%. A hop that seemed to lie well under the highest had only one single point, which can miss its top.", "host": {"name": "ScAl", "structure": "CsCl type", "space_group": "Pm-3m (221)", "r²SCAN lattice constants, Å": [3.372, 3.372, 3.372], "r²SCAN bulk modulus, under a uniform stretch with no relaxation, GPa": 83, "supercell": "108 sites, about 14 Å or more from their images", "formation energy, eV per atom": {"r²SCAN": -0.48, "r²SCAN+rVV10": -0.49, "PBEsol": -0.46, "RPBE": -0.43}, "r²SCAN mean Bader charges, e": {"Sc": 1.28, "Al": -1.28}}, "traps": "In r²SCAN, the Al vacancy binds this guest by 1.37 eV. In r²SCAN, the Sc vacancy binds this guest by 0.35 eV. Such traps lower the effective diffusivity, but not the steady permeation by interstitials.", "values": {"migration barrier in all three dimensions, eV": {"static": {"r²SCAN": 1.06, "r²SCAN+rVV10": 1.09, "PBEsol": 1.05, "RPBE": 0.86}, "with zero-point energies": {"r²SCAN": 1.07, "r²SCAN+rVV10": 1.1, "PBEsol": 1.06, "RPBE": 0.87}}, "agreement": "r²SCAN, r²SCAN+rVV10, PBEsol and RPBE put the lowest static barrier from 0.86 to 1.09 eV, a spread of 22% of r²SCAN's value.", "diffusivity": {"log₁₀ D, with D in m²/s": {"100 °C": {"r²SCAN": -21.3, "r²SCAN+rVV10": -21.7, "PBEsol": -21.2, "RPBE": -18.6}, "400 °C": {"r²SCAN": -14.9, "r²SCAN+rVV10": -15.1, "PBEsol": -14.8, "RPBE": -13.4}, "800 °C": {"r²SCAN": -11.9, "r²SCAN+rVV10": -12.1, "PBEsol": -11.9, "RPBE": -11.0}}, "activation energy at 400 °C, eV": {"r²SCAN": 1.07, "r²SCAN+rVV10": 1.09, "PBEsol": 1.06, "RPBE": 0.86}, "log₁₀ D₀ at 400 °C, with D₀ in m²/s": {"r²SCAN": -6.9, "r²SCAN+rVV10": -6.9, "PBEsol": -6.9, "RPBE": -6.9}}, "log₁₀ of the permeability, in atoms m⁻¹ s⁻¹": {"under F₂": {"100 °C": {"r²SCAN": 45.9, "r²SCAN+rVV10": 46.7, "PBEsol": 43.2, "RPBE": 40.5}, "400 °C": {"r²SCAN": 33.6, "r²SCAN+rVV10": 34.1, "PBEsol": 32.2, "RPBE": 30.6}, "800 °C": {"r²SCAN": 28.0, "r²SCAN+rVV10": 28.3, "PBEsol": 27.1, "RPBE": 26.1}}, "under HF and H₂": {"100 °C": {"r²SCAN": 8.5, "r²SCAN+rVV10": 9.4, "PBEsol": 6.1, "RPBE": 4.7}, "400 °C": {"r²SCAN": 12.8, "r²SCAN+rVV10": 13.2, "PBEsol": 11.4, "RPBE": 10.7}, "800 °C": {"r²SCAN": 14.8, "r²SCAN+rVV10": 15.1, "PBEsol": 14.0, "RPBE": 13.5}}}}, "the lowest form, in r²SCAN": {"form": "The guest lies 1.69 Å from the nearest site, which is one of Al.", "guest's nearest atoms' distances, Å": {"Al": [2.08, 2.08], "Sc": [2.38, 2.38, 2.38, 2.38]}, "guest's Bader charge, e": -1.04, "guest's Bader volume, Å³": 10.9, "quanta of the guest's vibrations, meV": [20, 26, 26], "relaxation volume, Å³": 5.0, "strain energy of the fixed cell, eV": 0.0, "atoms around the guest (x y z from it, Å)": "Al 0.00 0.00 2.08; Al 0.00 0.00 -2.08; Sc 1.68 -1.68 0.00; Sc -1.68 1.68 0.00; Sc -1.68 -1.68 0.00; Sc 1.68 1.68 0.00; Al -3.35 0.00 -1.71; Al 0.00 -3.35 -1.71"}, "the highest saddle for travel in all three dimensions, in r²SCAN": {"on a hop in which": "the guest moves 2.38 Å", "form": "The guest lies 1.44 Å from the nearest site, which is one of Al.", "guest's nearest atoms' distances, Å": {"Al": [1.81], "Sc": [2.07, 2.07]}, "guest's Bader charge, e": -1.0, "guest's Bader volume, Å³": 10.7, "quanta of the guest's vibrations across the path, meV": [42, 51], "relaxation volume, Å³": 16.3, "strain energy of the fixed cell, eV": 0.03, "atoms around the guest (x y z from it, Å)": "Al 0.00 1.28 1.28; Sc 1.74 -0.80 -0.80; Sc -1.74 -0.80 -0.80; Al 0.00 -2.50 1.19; Al 0.00 1.19 -2.50; Sc -1.69 2.76 -0.68; Sc 1.69 -0.68 2.76; Sc -1.69 -0.68 2.76; Sc 1.69 2.76 -0.68; Al 0.00 -2.46 -2.46"}, "path": {"about": "These hops can be repeated without end, with any steps between forms that differ by under 0.35 Å, which are taken to have no barrier and aren't listed. Energies here are r²SCAN's with the quicker settings, which can be 0.1 eV or more off, over form A, which is the lowest. A form with no energy wasn't fully relaxed in DFT, and its shape may be a learned potential's.", "forms": {"A": {"energy, eV": 0.0, "form": "The guest lies 1.69 Å from the nearest site, which is one of Al.", "guest's nearest atoms' distances, Å": {"Al": [2.08, 2.08], "Sc": [2.38, 2.38, 2.38, 2.38]}}}, "hops": [{"from": "A", "to": "A", "in which": "the guest moves 2.38 Å", "top, eV": 1.05}]}, "run_times": ["a perfect crystal, relaxed in r²SCAN in VASP, 4 runs (1 to 2 atoms): 33 to 265 s each on 32 vCPUs (AMD EPYC, Intel Xeon).", "a perfect crystal, relaxed in PBEsol in VASP, 3 runs (1 to 2 atoms): 27 to 106 s each on 32 vCPUs (AMD EPYC).", "a perfect crystal, relaxed in RPBE in VASP, 3 runs (1 to 2 atoms): 27 to 97 s each on 32 vCPUs (AMD EPYC).", "a perfect crystal, relaxed in r²SCAN+rVV10 in VASP, 3 runs (1 to 2 atoms): 52 to 306 s each on 32 vCPUs (AMD EPYC).", "a reference gas, relaxed in r²SCAN in VASP, with its vibrations, 3 runs (2 atoms): 197 to 355 s each on 16 vCPUs (AMD EPYC, Intel Xeon).", "a reference gas, relaxed in PBEsol in VASP, with its vibrations, 3 runs (2 atoms): 142 to 195 s each on 16 vCPUs (AMD EPYC, Intel Xeon).", "a reference gas, relaxed in RPBE in VASP, with its vibrations, 3 runs (2 atoms): 90 to 153 s each on 16 vCPUs (AMD EPYC).", "a reference gas, relaxed in r²SCAN+rVV10 in VASP, with its vibrations, 3 runs (2 atoms): 550 to 829 s each on 16 vCPUs (AMD EPYC).", "single points in r²SCAN and r²SCAN+rVV10 in VASP, with Bader charges by critic2, and r²SCAN's levels on the fine mesh, 3 runs (108 to 109 atoms): 4,213 to 6,846 s each on 32 vCPUs (AMD EPYC, Intel Xeon).", "a PBEsol single point in VASP, on the coarse mesh, 3 runs (108 to 109 atoms): 816 to 1,367 s each on 16 vCPUs (AMD EPYC).", "a RPBE single point in VASP, on the coarse mesh, 3 runs (108 to 109 atoms): 852 to 872 s each on 16 vCPUs (Intel Xeon).", "a search for forms and paths with the learned potential PET-OMat-S 1.0, which only proposes structures (109 atoms): 229 s on 8 vCPUs (AMD EPYC).", "a search for forms and paths with the learned potential PET-MAD-S 1.6, which only proposes structures (109 atoms): 382 s on 8 vCPUs (AMD EPYC).", "the choice of the next runs, with any further paths from the learned potential PET-OMat-S 1.0, 3 runs: 2 to 3 s each on 4 vCPUs (AMD EPYC, Intel Xeon).", "a r²SCAN single point in VASP, to screen a proposed structure, 2 runs (109 atoms): 862 to 966 s each on 16 vCPUs (AMD EPYC).", "a r²SCAN relaxation in VASP, with the guest's force constants (109 atoms): 3,545 s on 32 vCPUs (AMD EPYC).", "a r²SCAN search for a saddle in VASP, with the guest's force constants and a descent to its ends (109 atoms): 7,649 s on 32 vCPUs (AMD EPYC).", "PBEsol single points in VASP, with and without spin, 2 runs (109 atoms): 1,711 to 2,809 s each on 16 vCPUs (Intel Xeon)."]}